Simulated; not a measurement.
{"material": "F-43m GaN(110) on F-43m SiGe(110)", "family": "junctions of semiconductors and insulators", "design": {"substrate": "SiGe", "film": "GaN F-43m", "fit": 1}, "method": "One abrupt interface between two stoichiometric slabs in vacuum, at 0 K, with the film strained to the substrate. Indices are on the axes of each space group's standard setting. Each crystal was relaxed beforehand in r²SCAN+rVV10 in VASP. The learned potential PET-MAD ranked its faces and endings, and with D3 chose the arrangement, and but for magnetic metals and some other magnets set the film's thinning and inner displacements and each slab's far face, which DFT holds as they are. r²SCAN+rVV10 in our DFT code (PAW, 480 eV, dipole correction) relaxed up to 6 Å on each side of the interface, and the same atoms of each slab alone, for up to three pairs of endings. The values are those of the pair with the highest work of separation less the cost of its two cuts, which is the potential's less what the bare slabs gain in DFT. Band edges are those of the unstrained bulk crystals in HSE06, plus any spin–orbit shift from r²SCAN in VASP, lined up by the atoms' potentials in each slab's middle, and followed to the interface along any field there.", "check_against_measurements": {"summary": "The valence offsets were compared with published measurements on 103 pairs, whatever face was measured, and the conduction offsets on 40, many of them derived from measured gaps. They were 0.91 and 0.93 eV off (root mean square). Half of the valence offsets were within 0.38 eV, but 19 missed by over 1 eV, and the worst by 3.9 eV. Sorted afterwards, those with a face that is said to be made neutral by a partly filled plane, or with a warning of a field, did no better than predicting no change, and those with a gap of over 6 eV were about 1.2 eV off. The work and the dipole are unchecked. About a fifth of the library was added after this comparison: most of its magnets, ordered alloys and semimetals, every crystal of over 24 atoms, and those with Pr, Nd or a noble gas.", "properties": {"valence offset": {"bar": "missed, with a mean error in a change of 0.92 eV, against a bar of 0.35 and 1.76 for predicting no change", "least_change_taken_as_resolved": "0.95 eV"}, "conduction offset": {"bar": "missed, with a mean error in a change of 0.70 eV, against a bar of 0.35 and 1.42 for predicting no change", "least_change_taken_as_resolved": "0.95 eV"}}}, "known_limit": "Our DFT code often warns that a k-mesh, which is shifted off Γ, lacks the crystal's symmetry. For 107 bulk crystals with that warning, the HSE06 gaps were within 0.1 eV of VASP's. Its effect on the slabs is untested.", "warnings": ["Nothing tests how far the two crystals would react in time, or whether this interface could be grown. Other faces, endings or oxygen contents can give very different values."], "caution": "Some of these results are doubtful; see the notes after them.", "substrate": {"formula": "SiGe", "space_group": "F-43m", "lattice_lengths_A": [5.53, 5.53, 5.53], "face": "(110)", "cells_in_the_ending": 1, "outer_planes_before_relaxing": "SiGe, SiGe at 2.0 Å", "on_the_relaxed_bare_face": "each element's outermost atom lies at a depth of 0.0 Å for Ge and 0.8 Å for Si", "hse06_gap_eV": 1.01, "r2scan_rvv10_gap_without_spin_orbit_coupling_eV": 0.72, "spin_orbit_coupling_included": true, "bare_ionisation_energy_eV": 5.16, "bare_electron_affinity_eV": 4.15}, "film": {"formula": "GaN", "space_group": "F-43m", "lattice_lengths_A": [4.497, 4.497, 4.497], "face": "(110)", "cells_in_the_ending": 1, "outer_planes_before_relaxing": "GaN, GaN at 1.6 Å", "on_the_relaxed_bare_face": "each element's outermost atom lies at a depth of 0.0 Å for N and 0.2 Å for Ga", "note": "The lattice lengths are the unstrained crystal's, and the bare levels the strained film's.", "hse06_gap_eV": 3.0, "r2scan_rvv10_gap_without_spin_orbit_coupling_eV": 2.14, "spin_orbit_coupling_included": true, "bare_ionisation_energy_eV": 6.67, "bare_electron_affinity_eV": 3.66}, "fit": "3 cells of GaN(110) on 2 of SiGe(110), with [1-1-2] along [001], in 43.3 Å² and 124 atoms; the film is strained by +0.4% and +0.4% in the plane and −0.1% along its normal", "values": {"valence_offset_eV": -2.22, "conduction_offset_eV": -0.23, "work_of_separation_J_per_m2": 2.36, "shortest_distance_across_A": 1.78, "interface_dipole_eV": -0.71, "alignment": "staggered (type II), with the lower conduction edge in GaN and the higher valence edge in SiGe"}, "standard_errors": {}, "definitions": {"valence_offset_eV": "The film's valence edge less the substrate's.", "conduction_offset_eV": "The film's conduction edge less the substrate's.", "work_of_separation_J_per_m2": "The energy to part the interface into two relaxed slabs, with the film still strained.", "shortest_distance_across_A": "The shortest distance between an atom of the substrate and one of the film.", "interface_dipole_eV": "How far joining raises the film's levels against the substrate's, from where a common vacuum level puts them."}, "search": ["the learned potential PET-MAD, with D3's dispersion, relaxed 32 placings, and has a work of separation of 2.35 J/m² for this one", "SiGe ends, before relaxing and in one cell of its face, in SiGe, SiGe at 2.0 Å", "GaN ends, before relaxing and in one cell of its face, in GaN, GaN at 1.6 Å", "the far face of SiGe, away from the interface, is capped with hydrogen, which the count of atoms includes"], "other_endings": [], "bonding": "shortest distance across 1.78 Å (N–Si, the film's atom first); contacts within 1.17 times their covalent radii and 0.7 Å of both atoms' shortest: N–Si 4.6 per nm² at 1.78–1.84 Å, N–Ge 2.3 per nm² at 1.97 Å, Ga–Ge 4.6 per nm² at 2.35–2.61 Å, Ga–Si 2.3 per nm² at 2.51 Å", "structure": {"cell_A": [[0.0, 5.53, 0.0], [-7.821, 0.0, 0.0], [0.0, 0.0, 56.0]], "symbols": "Ge Si Ge Si Ge Si Ge Si Ge Si Ge Si Ge Si Ge Si Ge Si Ge Si Ge Si Ge Si H H Ge Si Ge Si Ge Si Ge Si Ge Si Ge Si Ge Si Ge Si Ge Si Ge Si Ge Si Ge Si H H Ga N Ga N Ga N Ga N Ga N Ga N Ga N Ga N Ga N Ga N Ga N Ga N Ga N Ga N Ga N Ga N Ga N Ga N Ga N Ga N Ga N Ga N Ga N Ga N Ga N Ga N Ga N Ga N Ga N Ga N Ga N Ga N Ga N Ga N Ga N Ga N", "substrate_atoms": 52, "positions_from_the_learned_potential_A": [[-1.95, 2.75, 8.34], [-7.81, 1.4, 8.32], [-3.9, 0.0, 10.26], [-1.95, 4.15, 10.26], [-1.95, 2.77, 12.21], [-3.91, 1.38, 12.21], [-3.91, 0.0, 14.17], [-1.96, 4.15, 14.17], [-1.96, 2.77, 16.12], [-3.91, 1.38, 16.12], [-3.91, 5.53, 18.08], [-1.96, 4.15, 18.08], [-1.96, 2.77, 20.03], [-3.91, 1.38, 20.03], [-3.91, 0.0, 21.99], [-1.96, 4.15, 21.99], [-1.96, 2.77, 23.95], [-3.91, 1.38, 23.95], [-3.89, 5.51, 25.93], [-1.95, 4.12, 25.91], [-1.96, 2.86, 27.94], [-3.9, 1.46, 27.84], [-3.32, 0.95, 30.06], [-1.93, 4.55, 29.82], [-1.95, 3.64, 7.09], [-7.81, 0.52, 7.12], [-5.86, 2.75, 8.34], [-3.9, 1.4, 8.32], [-7.81, 0.0, 10.26], [-5.86, 4.15, 10.26], [-5.86, 2.77, 12.21], [-7.82, 1.38, 12.21], [0.0, 0.0, 14.17], [-5.87, 4.15, 14.17], [-5.87, 2.77, 16.12], [0.0, 1.38, 16.12], [0.0, 5.53, 18.08], [-5.87, 4.15, 18.08], [-5.87, 2.77, 20.03], [0.0, 1.38, 20.03], [0.0, 0.0, 21.99], [-5.87, 4.15, 21.99], [-5.87, 2.77, 23.95], [0.0, 1.38, 23.95], [-0.02, 5.51, 25.83], [-5.88, 4.15, 25.94], [-5.91, 2.66, 27.84], [-0.03, 1.32, 27.77], [-7.56, 5.26, 29.5], [-6.23, 3.36, 30.12], [-5.86, 3.64, 7.09], [-3.9, 0.52, 7.12], [-3.85, 1.54, 48.69], [-4.64, 3.19, 48.91], [-3.97, 4.14, 47.36], [-4.64, 0.43, 47.32], [-3.98, 1.37, 45.71], [-2.02, 1.37, 45.74], [-3.98, 4.13, 44.15], [-4.64, 0.44, 44.15], [-3.98, 1.36, 42.56], [-2.03, 1.36, 42.56], [-6.59, 0.44, 40.98], [-4.64, 0.44, 40.98], [-3.98, 1.36, 39.39], [-4.64, 3.2, 39.39], [-3.98, 4.13, 37.8], [-4.64, 0.44, 37.8], [-3.98, 1.36, 36.24], [-2.03, 1.35, 36.21], [-3.97, 4.13, 34.66], [-4.63, 0.43, 34.65], [-3.95, 1.36, 33.1], [-1.99, 1.32, 33.06], [-4.21, 4.02, 31.46], [-4.56, 0.45, 31.5], [-6.46, 3.38, 48.69], [-7.25, 5.03, 48.91], [-6.58, 0.45, 47.36], [-7.25, 2.27, 47.32], [-6.58, 3.21, 45.71], [-4.63, 3.21, 45.74], [-6.59, 0.44, 44.15], [-7.24, 2.28, 44.15], [-6.59, 3.21, 42.56], [-4.64, 3.2, 42.56], [-1.38, 2.29, 40.98], [-7.24, 2.28, 40.98], [-6.59, 3.21, 39.39], [-7.24, 5.05, 39.39], [-6.59, 0.44, 37.8], [-7.24, 2.28, 37.8], [-6.59, 3.22, 36.23], [-4.64, 3.2, 36.23], [-6.59, 0.47, 34.65], [-7.25, 2.3, 34.63], [-6.61, 3.27, 33.1], [-4.67, 3.17, 33.13], [-6.52, 0.58, 31.46], [-7.21, 2.46, 31.37], [-1.24, 5.23, 48.69], [-2.03, 1.35, 48.91], [-1.36, 2.3, 47.36], [-2.03, 4.12, 47.32], [-1.37, 5.06, 45.71], [-7.24, 5.06, 45.74], [-1.38, 2.29, 44.15], [-2.03, 4.13, 44.15], [-1.38, 5.05, 42.56], [-7.24, 5.05, 42.56], [-3.98, 4.13, 40.98], [-2.03, 4.13, 40.98], [-1.38, 5.05, 39.39], [-2.03, 1.36, 39.39], [-1.38, 2.29, 37.8], [-2.03, 4.13, 37.8], [-1.37, 5.05, 36.22], [-7.24, 5.05, 36.21], [-1.37, 2.27, 34.65], [-2.02, 4.11, 34.61], [-1.38, 5.01, 33.02], [-7.24, 5.12, 33.02], [-1.44, 2.17, 31.41], [-2.18, 3.97, 31.47]], "relaxed_positions_A": [[-1.95, 2.75, 8.34], [-7.81, 1.4, 8.32], [-3.9, 0.0, 10.26], [-1.95, 4.15, 10.26], [-1.95, 2.77, 12.21], [-3.91, 1.38, 12.21], [-3.91, 0.0, 14.17], [-1.96, 4.15, 14.17], [-1.96, 2.77, 16.12], [-3.91, 1.38, 16.12], [-3.91, 5.53, 18.08], [-1.96, 4.15, 18.08], [-1.96, 2.77, 20.03], [-3.91, 1.38, 20.03], [-3.91, 0.0, 21.99], [-1.96, 4.15, 21.99], [-1.96, 2.77, 23.95], [-3.91, 1.38, 23.95], [-3.89, 5.51, 25.93], [-1.94, 4.12, 25.9], [-1.95, 2.86, 27.95], [-3.91, 1.47, 27.81], [-3.33, 0.94, 30.04], [-1.93, 4.54, 29.81], [-1.95, 3.64, 7.09], [-7.81, 0.52, 7.12], [-5.86, 2.75, 8.34], [-3.9, 1.4, 8.32], [-7.81, 0.0, 10.26], [-5.86, 4.15, 10.26], [-5.86, 2.77, 12.21], [-7.82, 1.38, 12.21], [0.0, 0.0, 14.17], [-5.87, 4.15, 14.17], [-5.87, 2.77, 16.12], [0.0, 1.38, 16.12], [0.0, 5.53, 18.08], [-5.87, 4.15, 18.08], [-5.87, 2.77, 20.03], [0.0, 1.38, 20.03], [0.0, 0.0, 21.99], [-5.87, 4.15, 21.99], [-5.87, 2.77, 23.95], [0.0, 1.38, 23.95], [-0.03, 5.51, 25.83], [-5.88, 4.16, 25.94], [-5.91, 2.66, 27.83], [-0.02, 1.32, 27.76], [-7.57, 5.28, 29.52], [-6.23, 3.38, 30.08], [-5.86, 3.64, 7.09], [-3.9, 0.52, 7.12], [-3.85, 1.56, 48.69], [-4.64, 3.2, 48.91], [-3.97, 4.16, 47.37], [-4.63, 0.45, 47.33], [-3.97, 1.39, 45.72], [-2.02, 1.38, 45.74], [-3.98, 4.14, 44.16], [-4.63, 0.46, 44.16], [-3.98, 1.38, 42.57], [-2.02, 1.38, 42.57], [-6.58, 0.46, 40.98], [-4.63, 0.46, 40.98], [-3.98, 1.38, 39.39], [-4.63, 3.22, 39.39], [-3.98, 4.14, 37.8], [-4.63, 0.46, 37.8], [-3.98, 1.38, 36.23], [-2.02, 1.37, 36.22], [-3.97, 4.14, 34.66], [-4.63, 0.44, 34.65], [-3.95, 1.37, 33.09], [-1.99, 1.33, 33.06], [-4.23, 4.03, 31.46], [-4.57, 0.46, 31.5], [-6.45, 3.4, 48.69], [-7.24, 5.05, 48.91], [-6.57, 0.47, 47.37], [-7.24, 2.29, 47.33], [-6.58, 3.23, 45.72], [-4.62, 3.23, 45.74], [-6.58, 0.46, 44.16], [-7.24, 2.3, 44.16], [-6.58, 3.22, 42.57], [-4.63, 3.22, 42.57], [-1.37, 2.3, 40.98], [-7.24, 2.3, 40.98], [-6.58, 3.22, 39.39], [-7.24, 5.06, 39.39], [-6.58, 0.46, 37.8], [-7.24, 2.3, 37.8], [-6.58, 3.23, 36.23], [-4.63, 3.22, 36.23], [-6.59, 0.48, 34.64], [-7.25, 2.32, 34.63], [-6.61, 3.29, 33.08], [-4.67, 3.18, 33.14], [-6.55, 0.61, 31.46], [-7.21, 2.5, 31.37], [-1.24, 5.24, 48.69], [-2.03, 1.36, 48.91], [-1.36, 2.31, 47.37], [-2.03, 4.13, 47.33], [-1.36, 5.07, 45.72], [-7.23, 5.07, 45.74], [-1.37, 2.3, 44.16], [-2.02, 4.14, 44.16], [-1.37, 5.07, 42.57], [-7.24, 5.06, 42.57], [-3.98, 4.14, 40.98], [-2.02, 4.14, 40.98], [-1.37, 5.07, 39.39], [-2.02, 1.38, 39.39], [-1.37, 2.3, 37.8], [-2.02, 4.14, 37.8], [-1.37, 5.06, 36.21], [-7.24, 5.07, 36.22], [-1.37, 2.28, 34.64], [-2.02, 4.12, 34.61], [-1.38, 5.02, 33.0], [-7.23, 5.14, 33.03], [-1.45, 2.16, 31.38], [-2.19, 3.97, 31.48]], "largest_force_eV_per_A": 0.065}, "notes_on_the_results": {"warnings": ["Alone, the slab of SiGe has states deep in its gap, as a face that isn't fully reconstructed does. Its bare levels, the dipole and the work may therefore be far from a real surface's, and so may the line-up where the crystals hardly bond."]}, "run_times": ["structure search with the learned potential PET-MAD and D3 (124 atoms): 377 s on 16 vCPUs (AMD EPYC).", "r²SCAN+rVV10 potentials and edges of a bulk crystal in our DFT code, 2 runs (2 atoms): 3 to 6 s each on 16 vCPUs (AMD EPYC).", "HSE06 band edges of a bulk crystal in our DFT code, 2 runs (2 atoms): 4 s each on 16 vCPUs (AMD EPYC).", "r²SCAN+rVV10 relaxation of a slab in our DFT code, 3 runs (52 to 124 atoms): 73 to 231 s each on 16 vCPUs (AMD EPYC, Intel Xeon).", "r²SCAN+rVV10 single point of a slab in our DFT code, 3 runs (52 to 124 atoms): 25 to 162 s each on 16 vCPUs (AMD EPYC)."]}